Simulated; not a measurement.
{"reaction": "Ni(Me-amd)2 + Si2H6 → NiH(Me-amd) + CH3NC(CH3)N(CH3)SiH2SiH3", "what": "Exchange of ligands in the gas: Me-amd on Ni changes places with H on the Si of Si2H6.", "abbreviations": {"Me-amd": "N,N'-dimethylacetamidinate, C4H9N2"}, "about": "One reaction of two uncharged molecules in the gas. The first is a precursor for atomic layer or chemical vapour deposition, a fragment of one or the product of its earlier exchanges, and the other a co-reactant, etchant, by-product or radical that it may meet. Such reactions run where doses overlap, and are only analogues of those on a surface. The reaction was listed by rule, so the same pair may react faster in another way, and its molecules may never have been made. Each is taken as a monomer, though some, such as BH3 and many of Al's, dimerise. Formulas show which atoms are joined, and no multiple bonds.", "method": {"program": "PySCF 2.15.1, in Gaussian basis sets with density fitting. Elements beyond Kr have scalar-relativistic core potentials, and lighter ones no relativity.", "search": "The learned potential OrbMol-v2 searched each molecule's shapes, conformers and spins. It sought the path from random guesses with the bonds half made, and by drawing the free molecules together, and followed each saddle down on both sides. Isomers of one complex are taken to interconvert freely.", "structures": "The lowest few forms of each molecule and the lowest path's saddles were relaxed in ωB97X-D3(BJ), in def2-TZVP with def2-SVP on C and H. So were that path's intermediates, and the reactants' complex and the deepest one where the potential binds them by over 34 kJ/mol, in one whole spin. That functional also gave the harmonic vibrations (by finite differences), the dipoles, the Mayer bond orders and the Hirshfeld charges, whose free atoms are spherical, spin-restricted Hartree–Fock ones.", "energies": "Single points on those structures in def2-TZVPD, with no counterpoise correction. ωB97M-V is the main method, and each molecule has the spin that is lowest in it. Open shells are unrestricted, and so is a singlet saddle, pair's complex or molecule with a partly filled d shell, where ωB97X-D3(BJ) finds that lower. Those states were tested for stability only in that functional, from which the others start. The d⁰ molecules of Cr, Ru and Os were tested too, unless a doubt says otherwise, but are taken as open shells only where all four functionals prefer that by 8 kJ/mol or more, since exact exchange favours it. Other singlet molecules are restricted and untested. r²SCAN has no exact exchange, and usually puts barriers too low. Spin–orbit coupling is left out, but for the levels of free O, OH and halogen atoms, which are from separate first-order PBE0 runs in our DFT code.", "thermal_terms": "Ideal gases at 1 bar, of rigid rotors with unscaled harmonic vibrations, each in one conformer. The entropy of modes under about 100 cm⁻¹ is damped by Grimme's formula. All the methods share these terms.", "rates": "Transition-state theory from the free reactants over each saddle, with Eckart's tunnelling. That is in series with their meeting, as hard spheres 5 Å across, and with the products' parting, by detailed balance with such a meeting (or for a single product, with its falling apart at kT/h). They're forward rates, in the limit of high pressure, with any complex in a steady state. An error of 10 kJ/mol changes one eightfold at 300 °C. The shared entropies' error can be tenfold too, and isn't in the spread."}, "known_errors": ["Against measurements on small molecules, ωB97M-V missed three of our five marks. Its reaction enthalpies are off by 7 kJ/mol on average (8%) in 27 cases with no transition metal, which passed, and by 20 (24%) in 14 with one, which missed. Its 16 rates of abstraction are off threefold on average, which passed. Its 12 other rates are off twentyfold, and their changes between like cases by 106%, which missed. The worst are its only two of transition metals: Ti(NMe2)4 with NH3 is ten million times too slow, for no known reason, and Fe(CO)4 with H2, which changes spin, 20,000 times too fast. Its 20 activation energies are off by 7 kJ/mol (42%), which missed. In that order CCSD(T), which lacks that Ti case, is off by 6%, 16%, elevenfold, eightfold and 21%. Four more cases have no calculated rate. Nearly all the rates are of silanes and germanes, and none is of Mo, W, Ru, Rh or Ir, nor of an exchange between centres, a silylation, an addition to an oxo or a transfer of O.", "In 47 random cases with a rate, most of them small, a separate search from other random starts gave one over ten times higher in 1 (2%), by 300,000 times, and over ten times lower in 2.", "DFT refines only the potential's lowest saddle for a stage, unless that fails. "], "molecules": {"Ni(Me-amd)2": {"spin": "singlet", "other_spins_over_it_kJ_mol": {"triplet": {"ωB97M-V": 24.0, "PW6B95-D3(BJ)": 24.0, "PBE0-D3(BJ)": 18.0, "r²SCAN-D4": 35.5}}, "reacting_bonds": ["Ni–N 1.92 Å, order 0.61; summed over that group's 2 donor atoms, 1.21"], "charges_e": ["Ni +0.18"], "dipole_D": 0.03, "symmetry_number": 2}, "Si2H6": {"spin": "singlet", "reacting_bonds": ["Si–H 1.49 Å, order 0.95"], "charges_e": ["Si +0.20"], "dipole_D": 0.0, "symmetry_number": 6}, "NiH(Me-amd)": {"spin": "triplet", "other_spins_over_it_kJ_mol": {"singlet, as one determinant that mixes spins (⟨S²⟩ is 0.54 in ωB97M-V), so the pure spin's gap can be twice this": {"ωB97M-V": 22.7, "PW6B95-D3(BJ)": 19.1, "PBE0-D3(BJ)": 24.6, "r²SCAN-D4": 21.7}}, "reacting_bonds": ["Ni–H 1.54 Å, order 0.98"], "charges_e": ["Ni +0.29"], "dipole_D": 3.33, "symmetry_number": 1}, "CH3NC(CH3)N(CH3)SiH2SiH3": {"spin": "singlet", "reacting_bonds": ["Si–N 1.77 Å, order 0.96; summed over that group's 2 donor atoms, 1.12"], "charges_e": ["Si +0.25"], "dipole_D": 3.74, "symmetry_number": 1}}, "reaction_enthalpy_at_298_K_kJ_mol": {"ωB97M-V": 80.3, "PW6B95-D3(BJ)": 88.6, "PBE0-D3(BJ)": 81.0, "r²SCAN-D4": 103.7, "range": "23.4 kJ/mol, 26% of their mean size", "signs": "agree"}, "of_which_zero_point_kJ_mol": -1.7, "reaction_entropy_at_298_K_J_mol_K": 52.4, "ωB97M-V_reaction_free_energy_at_1_bar_kJ_mol": {"100 °C": 60.2, "200 °C": 54.1, "300 °C": 47.7, "400 °C": 41.3}, "paths": [{"whole_spin": "singlet", "tries": 240, "path": "The lowest that one search found. A lower one may exist.", "another_search": "Those tries were in two searches, and the other's path is 1.9 powers of ten slower at 300 °C in ωB97M-V.", "stages": [{"saddle_between": "the reactants' complex and the products' complex, by descents on the potential, whose saddle is like this one", "imaginary_mode_cm-1": "165i", "enthalpy_over_the_free_reactants_at_298_K_kJ_mol": {"ωB97M-V": 41.0, "PW6B95-D3(BJ)": 38.6, "PBE0-D3(BJ)": 36.8, "r²SCAN-D4": 31.3, "range": "9.7 kJ/mol, 26% of their mean size", "signs": "agree"}, "of_which_zero_point_kJ_mol": 14.0, "entropy_at_298_K_J_mol_K": -208.5, "parting": ["Ni–N 1.91 Å, order 0.47", "Si–H 1.70 Å, order 0.49"], "forming": ["Ni–H 1.54 Å, order 0.50", "Si–N 2.05 Å, order 0.50"], "other_bonds_between_the_two": ["Ni–Si 2.38 Å, order 0.35"], "charge_on_the_first_reactants_atoms_e": 0.17, "structure_Å": "Ni 0.00 0.00 0.00; C -0.07 -3.83 2.37; H -1.16 -3.87 2.58; H 0.47 -4.07 3.30; H 0.15 -4.62 1.64; N 0.33 -2.56 1.80; C 0.20 -1.46 2.44; C -0.35 -1.33 3.84; H -0.75 -2.29 4.21; H 0.43 -1.00 4.54; H -1.16 -0.59 3.88; N 0.60 -0.29 1.79; C 0.69 0.94 2.58; H 1.08 1.74 1.94; H -0.29 1.27 2.95; H 1.38 0.83 3.44; C -2.58 -1.66 0.55; H -2.16 -2.67 0.41; H -3.64 -1.67 0.22; H -2.59 -1.45 1.63; N -1.82 -0.63 -0.12; C -1.63 -0.66 -1.44; C -2.32 -1.59 -2.39; H -2.36 -1.16 -3.40; H -1.75 -2.53 -2.44; H -3.34 -1.82 -2.06; N -0.65 0.18 -1.76; C 0.04 0.12 -3.03; H 0.79 0.91 -3.07; H -0.66 0.28 -3.87; H 0.55 -0.85 -3.19; Si 2.24 -0.54 0.59; H 1.36 0.70 -0.18; H 3.04 -0.59 1.86; H 3.32 0.01 -0.32; Si 1.70 -2.58 -0.41; H 2.48 -2.58 -1.70; H 2.18 -3.79 0.30; H 0.30 -2.75 -0.87"}], "lowest_complexes_found": [{"what": "the products' complex", "enthalpy_over_the_free_reactants_at_298_K_kJ_mol": {"ωB97M-V": -37.9, "PW6B95-D3(BJ)": -33.2, "PBE0-D3(BJ)": -41.3, "r²SCAN-D4": -50.5, "range": "17.3 kJ/mol, 42% of their mean size", "signs": "agree"}, "entropy_at_298_K_J_mol_K": -183.2, "parting": ["Ni–N 1.89 Å, order 0.56", "Si–H 2.31 Å, order 0.09"], "forming": ["Ni–H 1.49 Å, order 0.81", "Si–N 1.79 Å, order 0.92"], "other_bonds_between_the_two": ["Ni–Si 2.72 Å, order 0.20"], "charge_on_the_first_reactants_atoms_e": 0.07}, {"what": "the reactants' complex", "enthalpy_over_the_free_reactants_at_298_K_kJ_mol": {"ωB97M-V": -28.4, "PW6B95-D3(BJ)": -28.1, "PBE0-D3(BJ)": -26.4, "r²SCAN-D4": -24.3, "range": "4.1 kJ/mol, 15% of their mean size", "signs": "agree"}, "entropy_at_298_K_J_mol_K": -154.5, "parting": ["Ni–N 1.92 Å, order 0.57; summed over that group's 2 donor atoms, 1.12", "Si–H 1.49 Å, order 0.93"], "forming": ["Ni–H 2.58 Å, order 0.00", "Si–N 3.09 Å, order 0.00"], "charge_on_the_first_reactants_atoms_e": 0.08}]}, {"whole_spin": "triplet", "tries": 240, "path": "The lowest found. A lower one may exist.", "stages": [{"saddle_between": "the reactants' complex and the products' complex, by descents on the potential, whose saddle is like this one", "imaginary_mode_cm-1": "80i", "enthalpy_over_the_free_reactants_at_298_K_kJ_mol": {"ωB97M-V": 28.7, "PW6B95-D3(BJ)": 29.8, "PBE0-D3(BJ)": 17.9, "r²SCAN-D4": 33.5, "range": "15.6 kJ/mol, 57% of their mean size", "signs": "agree"}, "of_which_zero_point_kJ_mol": 4.9, "entropy_at_298_K_J_mol_K": -157.9, "parting": ["Ni–N 2.07 Å, order 0.41; summed over that group's 2 donor atoms, 0.69", "Si–H 1.65 Å, order 0.51"], "forming": ["Ni–H 1.66 Å, order 0.41", "Si–N 1.96 Å, order 0.58"], "other_bonds_between_the_two": ["Ni–Si 2.68 Å, order 0.23"], "charge_on_the_first_reactants_atoms_e": 0.19, "spin_on_them": 1.88, "structure_Å": "Ni 0.00 0.00 0.00; C -2.59 0.65 1.99; H -3.68 0.52 2.03; H -2.15 0.01 2.76; H -2.34 1.70 2.24; N -2.01 0.29 0.70; C -2.21 1.17 -0.36; C -3.53 1.85 -0.61; H -3.95 1.49 -1.56; H -3.40 2.94 -0.70; H -4.25 1.64 0.19; N -1.18 1.27 -1.13; C -1.22 1.97 -2.39; H -1.85 1.44 -3.13; H -1.61 3.00 -2.28; H -0.20 2.04 -2.80; C 2.89 -0.08 -1.61; H 3.13 -1.08 -2.02; H 2.44 0.51 -2.43; H 3.84 0.41 -1.35; N 1.96 -0.12 -0.51; C 2.23 -0.76 0.62; C 3.57 -1.39 0.91; H 3.68 -1.65 1.97; H 4.38 -0.71 0.62; H 3.68 -2.31 0.32; N 1.18 -0.82 1.43; C 1.19 -1.48 2.72; H 1.55 -2.52 2.67; H 0.17 -1.52 3.11; H 1.80 -0.94 3.47; Si -1.17 -3.75 0.29; H -0.44 -4.08 -0.98; H -2.17 -4.83 0.52; H -0.17 -3.86 1.39; Si -2.13 -1.60 0.20; H -2.97 -1.76 1.46; H -3.10 -1.60 -0.93; H -0.82 -1.24 -0.73"}]}], "rates": {"whole_spin": "triplet", "°C": [100, 200, 300, 400], "log10_rate_constant_cm3_per_molecule_and_s": {"ωB97M-V": [-18.8, -17.8, -17.1, -16.6], "PW6B95-D3(BJ)": [-19.4, -17.9, -17.2, -16.7], "PBE0-D3(BJ)": [-18.2, -16.6, -16.1, -15.8], "r²SCAN-D4": [-21.3, -18.5, -17.5, -17.0], "range": [3.1, 1.9, 1.4, 1.2]}, "ωB97M-V_log10_chance_per_collision": [-9.3, -8.3, -7.7, -7.2], "ωB97M-V_limited_at_300_°C_by": "a saddle", "ωB97M-V_tunnelling_factor_at_the_highest_saddle": [1.0, 1.0, 1.0, 1.0]}, "doubts": ["Some of these results are doubtful; see the notes after them."], "notes_on_the_results": {"doubts": ["DFT didn't confirm the potential's lowest saddle for a stage of the triplet path, so the one given is from its next, which was up to 39 kJ/mol higher.", "The rate is the triplet path's, which the reactants in their lowest spins can reach only by a change of spin. That crossing wasn't calculated, and can make it far slower.", "The singlet path, which the reactants enter with no crossing, gives a log10 rate constant of -20.5 at 300 °C in ωB97M-V, which is what would remain if they never crossed on the way in."]}, "run_times": ["search over shapes, conformers and spins, with the learned potential OrbMol-v2 (31 atoms): 342 s on 16 vCPUs (AMD EPYC).", "ωB97X-D3(BJ) relaxations and vibrations, and single points in four functionals, in PySCF (31 atoms): 16,177 s on 16 vCPUs (AMD EPYC).", "search over shapes, conformers and spins, with the learned potential OrbMol-v2, 3 runs (8 to 22 atoms): 16 to 92 s each on 4 vCPUs (AMD EPYC, Intel Xeon).", "ωB97X-D3(BJ) relaxations and vibrations, and single points in four functionals, in PySCF (8 atoms): 60 s on 4 vCPUs (AMD EPYC).", "ωB97X-D3(BJ) relaxations and vibrations, and single points in four functionals, in PySCF, 2 runs (17 to 22 atoms): 1,757 to 4,015 s each on 8 vCPUs (AMD EPYC).", "search for a reaction's path, with the learned potential OrbMol-v2, 4 runs (39 atoms): 4,007 to 4,991 s each on 16 vCPUs (AMD EPYC).", "a saddle search in PySCF, with no result as it passed its time limit: 60,004 s on 32 vCPUs (Intel Xeon).", "ωB97X-D3(BJ) saddle search and vibrations, and single points in four functionals, in PySCF (39 atoms): 30,004 s on 60 vCPUs (Intel Xeon).", "ωB97X-D3(BJ) relaxation of a complex, its vibrations, and single points in four functionals, in PySCF, 4 runs (39 atoms): 8,615 to 17,081 s each on 32 vCPUs (AMD EPYC, Intel Xeon).", "ωB97X-D3(BJ) saddle search and vibrations, and single points in four functionals, in PySCF, 2 runs (39 atoms): 5,179 to 38,680 s each on 32 vCPUs (AMD EPYC)."]}